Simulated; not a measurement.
{"series": "Competing phases: a (001) superlattice of anatase TiO₂ and another oxide, with 5 and 1 planes of cations in turn, stress-free", "what_changes": "that oxide", "about": "These values are gathered from the members' own records, and the series may have further members that aren't given here. A pair of members is compared in the methods that have both. The methods disagree on it if two put it in opposite orders, each by more than any stated margin, and it's otherwise too close to tell if one is within that margin. Signs are counted likewise. A percentage is null where the mean size is within the margin. Agreement between methods doesn't show that they're right.", "quantities": [{"quantity": "its energy over the compounds into which it could split, in meV per formula unit", "methods_and_checks": ["DFT in VASP at 0 K, in small ordered cells, from structures that the learned potential PET-MAD proposed. Each functional has its own relaxations, but for HSE06, which is on the r²SCAN+rVV10 structures. For such cells it has no check against measurements."], "members": [{"member": "GeO₂", "r²SCAN+rVV10": 74.8, "PBEsol": 55.8, "LDA": 66.6, "HSE06": 60.1}, {"member": "SnO₂", "r²SCAN+rVV10": 95.5, "PBEsol": 79.4, "LDA": 89.7, "HSE06": 79.5}], "agreement": {"margin": 1.5, "all methods": {"on_each_member's_sign": {"agree": 2, "disagree": 0}, "on_each_pair's_order": {"agree": 1, "disagree": 0}}, "PBEsol against r²SCAN+rVV10": {"on_each_member's_sign": {"agree": 2, "disagree": 0}, "on_each_pair's_order": {"agree": 1, "disagree": 0}, "mean_difference": -17.5, "mean_absolute_difference_as_percent_of_the_mean_size": 20.6, "mean_absolute_difference_in_changes_between_members_as_percent_of_their_mean_size": 14.0}, "LDA against r²SCAN+rVV10": {"on_each_member's_sign": {"agree": 2, "disagree": 0}, "on_each_pair's_order": {"agree": 1, "disagree": 0}, "mean_difference": -7.0, "mean_absolute_difference_as_percent_of_the_mean_size": 8.2, "mean_absolute_difference_in_changes_between_members_as_percent_of_their_mean_size": 11.6}, "HSE06 against r²SCAN+rVV10": {"on_each_member's_sign": {"agree": 2, "disagree": 0}, "on_each_pair's_order": {"agree": 1, "disagree": 0}, "mean_difference": -15.3, "mean_absolute_difference_as_percent_of_the_mean_size": 18.0, "mean_absolute_difference_in_changes_between_members_as_percent_of_their_mean_size": 6.3}}}]}